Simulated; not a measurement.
{"formula": "Na3RuO5", "space_group": "P3_121", "property": "Bader charges", "method": {"name": "r²SCAN, with Bader's analysis of the density", "program": "our DFT code", "known_error": "In our tests on over 100 crystals, our DFT code's and VASP's mean charges of an element differed by 0.01 e in the median, and by about 0.3 e at most, in perchlorates, where our DFT code's match a calculation with all the electrons."}, "notes": ["Sites are numbered by element in the order of the structure's list, and are given only where an element's atoms differ by 0.05 e or more.", "A Bader charge is not an oxidation state: in a salt it's usually smaller, and in an alloy it also counts how the atoms share the space.", "Our own script averages the atoms' charges, and gives any maximum of the density on a bond between two like atoms of a non-metal or metalloid to those atoms.", "The remaining notes are on the crystal's structure and ground state.", "r²SCAN can choose the wrong magnetic order, or give one to a crystal that really has none."], "caution": "The crystal's structure or ground state is in some doubt; see the notes after the results.", "values": {"mean_charges_e": {"Na": 0.89, "Ru": 2.29, "O": -0.99}, "charges_of_unlike_sites_e": {"O1": -0.92, "O2": -1.0, "O3": -1.01}, "mean_basin_volumes_Å3": {"Na": 8.4, "Ru": 10.4, "O": 16.1}}, "structure": {"cell": {"a": 5.485, "c": 13.36}, "sites": [["Na", "3a", 0.2701, 0, "1/3"], ["Na", "6c", 0.095, 0.3842, 0.919], ["Ru", "3b", 0.3913, 0, "5/6"], ["O", "3b", 0.7092, 0, "5/6"], ["O", "6c", 0.1665, 0.8373, 0.9408], ["O", "6c", 0.1683, 0.6622, 0.7693]], "relaxed_in": "r²SCAN", "starting_structure": "a guess, made by putting other elements into another crystal's structure, and relaxing or resizing it with learned potentials"}, "ground_state": {"method": "r²SCAN", "program": "our DFT code", "energy_above_hull_meV_per_atom": 20, "magnetic_order": "antiferromagnetic"}, "notes_on_the_results": {"notes": ["The remaining notes are on the crystal's structure and ground state.", "Without a U, the gap in r²SCAN of a compound with moments on an open d shell can be several times too narrow.", "The ground state leaves out spin–orbit coupling, which is strong on Ru, and can change or remove the moments, and with them the order and any gap."]}, "run_times": {"this_property": ["Our DFT code, r²SCAN single point with Bader charges (54 atoms, 98 k-points, spin-polarised): 1.9 min on 16 vCPUs (Intel Xeon)."]}}